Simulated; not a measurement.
{"series": "Local modes of an atom on a site of As in zinc-blende GaAs", "what_changes": "the atom, with its charge", "about": "These values are gathered from the members' own records, and the series may have further members that aren't given here. A pair of members is compared in the methods that have both. The methods disagree on it if two put it in opposite orders, each by more than any stated margin, and it's otherwise too close to tell if one is within that margin. Signs are counted likewise. A percentage is null where the mean size is within the margin. Agreement between methods doesn't show that they're right.", "quantities": [{"quantity": "the harmonic wavenumber of the highest local vibrational mode of the defect's light atoms and their neighbours, in cm⁻¹", "methods_and_checks": ["Plane-wave PAW DFT in VASP, by finite displacements, in cells of 64 to 224 sites. Each method relaxes the defect itself, on one fixed lattice. A mode counts as local only outside the host's phonon bands, so a defect with none may still vibrate faster than one whose mode lies in a gap between them. Another method's value is for the mode that is highest in r²SCAN, though it may not be that method's own highest. It's r²SCAN's value times their ratio, which may be from a smaller cell or fewer k-points. A small v is a vacancy. For modes of heavier atoms, r²SCAN passed a check against 45 measured lines in semiconductors, with none in an oxide. It found no mode for one. Its harmonic values of the rest were 2.0% off on average and 9% at worst, and its changes between defects in one host were 8% off, with the right sign in 269 of the 270 that were over 3%. HSE06 was about 2% off, and PBEsol and RPBE 3 to 4% too low."], "members": [{"member": "B_As(-2)", "note": "In r²SCAN it lies 106% above the host's phonon bands. The light atom with the largest share is B (92%), which is nearest to Ga at 2.09 Å and Ga at 2.09 Å.", "r²SCAN": 588.0, "HSE06": 594.0, "PBEsol": 576.0, "RPBE": 592.0}, {"member": "B_As(0)", "note": "In r²SCAN it lies 115% above the host's phonon bands. The light atom with the largest share is B (92%), which is nearest to Ga at 2.09 Å and Ga at 2.09 Å.", "HSE06": 617.0}, {"member": "C_As(-1)", "note": "In r²SCAN it lies 97% above the host's phonon bands. The light atom with the largest share is C (94%), which is nearest to Ga at 2.06 Å and Ga at 2.06 Å.", "r²SCAN": 561.0, "HSE06": 570.0, "PBEsol": 554.0, "RPBE": 560.0}, {"member": "N_As(0)", "note": "In r²SCAN it lies 57% above the host's phonon bands. The light atom with the largest share is N (94%), which is nearest to Ga at 2.08 Å and Ga at 2.08 Å.", "r²SCAN": 448.0, "HSE06": 457.0, "PBEsol": 437.0, "RPBE": 444.0}, {"member": "O_As(+1)", "note": "In r²SCAN it lies 38% above the host's phonon bands. The light atom with the largest share is O (92%), which is nearest to Ga at 2.02 Å and Ga at 2.02 Å.", "r²SCAN": 394.0, "HSE06": 394.0, "PBEsol": 381.0, "RPBE": 374.0}, {"member": "F_As(+2)", "note": "In r²SCAN no such mode was found."}, {"member": "F_As(0)", "note": "In r²SCAN no such mode was found."}, {"member": "Si_As(-1)", "note": "In r²SCAN it lies 38% above the host's phonon bands. The light atom with the largest share is Si (79%), which is nearest to Ga at 2.37 Å and Ga at 2.37 Å.", "r²SCAN": 394.0, "HSE06": 397.0, "PBEsol": 385.0, "RPBE": 395.0}, {"member": "Cl_As(0)", "note": "In r²SCAN no such mode was found."}]}]}